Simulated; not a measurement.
{"material": "P-4m2 Si₃Ge(112) [diamond structure (110)] on I4₁/amd HfSiO₄(101)", "family": "junctions of semiconductors and insulators", "design": {"substrate": "HfSiO4", "film": "Si3Ge", "fit": 1}, "method": "One abrupt interface between two stoichiometric slabs in vacuum, at 0 K, with the film strained to the substrate. Indices are on the axes of each space group's standard setting. Each crystal was relaxed beforehand in r²SCAN+rVV10 in VASP. The learned potential PET-MAD ranked its faces and endings, and with D3 chose the arrangement, and but for magnetic metals and some other magnets set the film's thinning and inner displacements and each slab's far face, which DFT holds as they are. r²SCAN+rVV10 in our DFT code (PAW, 480 eV, dipole correction) relaxed up to 6 Å on each side of the interface, and the same atoms of each slab alone, for up to three pairs of endings. The values are those of the pair with the highest work of separation less the cost of its two cuts, which is the potential's less what the bare slabs gain in DFT. Band edges are those of the unstrained bulk crystals in HSE06, plus any spin–orbit shift from r²SCAN in VASP, lined up by the atoms' potentials in each slab's middle, and followed to the interface along any field there.", "check_against_measurements": {"summary": "The valence offsets were compared with published measurements on 103 pairs, whatever face was measured, and the conduction offsets on 40, many of them derived from measured gaps. They were 0.91 and 0.93 eV off (root mean square). Half of the valence offsets were within 0.38 eV, but 19 missed by over 1 eV, and the worst by 3.9 eV. Sorted afterwards, those with a face that is said to be made neutral by a partly filled plane, or with a warning of a field, did no better than predicting no change, and those with a gap of over 6 eV were about 1.2 eV off. The work and the dipole are unchecked. About a fifth of the library was added after this comparison: most of its magnets, ordered alloys and semimetals, every crystal of over 24 atoms, and those with Pr, Nd or a noble gas.", "properties": {"valence offset": {"bar": "missed, with a mean error in a change of 0.92 eV, against a bar of 0.35 and 1.76 for predicting no change", "least_change_taken_as_resolved": "0.95 eV"}, "conduction offset": {"bar": "missed, with a mean error in a change of 0.70 eV, against a bar of 0.35 and 1.42 for predicting no change", "least_change_taken_as_resolved": "0.95 eV"}}}, "warnings": ["Si₃Ge is a small ordered cell, which stands for a crystal whose mixed atoms are usually disordered. Its gap and band edges may differ from a random one's by a few tenths of an eV.", "Nothing tests how far the two crystals would react in time, or whether this interface could be grown. Other faces, endings or oxygen contents can give very different values."], "caution": "Some of these results are doubtful; see the notes after them.", "substrate": {"formula": "HfSiO4", "space_group": "I4_1/amd", "lattice_lengths_A": [6.557, 6.557, 5.963], "face": "(101)", "cells_in_the_ending": 1, "outer_planes_before_relaxing": "Hf, O₃ at 0.4 Å, SiO at 1.1 Å, SiO at 2.2 Å", "on_the_relaxed_bare_face": "each element's outermost atom lies at a depth of 0.0 Å for O, 0.2 Å for Hf and 0.8 Å for Si", "hse06_gap_eV": 7.29, "r2scan_rvv10_gap_without_spin_orbit_coupling_eV": 6.06, "spin_orbit_coupling_included": true, "bare_ionisation_energy_eV": 7.26, "bare_electron_affinity_eV": -0.03}, "film": {"formula": "Si3Ge", "space_group": "P-4m2", "lattice_lengths_A": [3.868, 3.868, 5.496], "face": "(112)", "cells_in_the_ending": 1, "outer_planes_before_relaxing": "Si₃Ge, Si₃Ge at 2.0 Å", "on_the_relaxed_bare_face": "each element's outermost atom lies at a depth of 0.0 Å for Ge and 0.3 Å for Si", "note": "The lattice lengths are the unstrained crystal's, and the bare levels the strained film's.", "hse06_gap_eV": 0.82, "r2scan_rvv10_gap_without_spin_orbit_coupling_eV": 0.47, "spin_orbit_coupling_included": true, "bare_ionisation_energy_eV": 5.28, "bare_electron_affinity_eV": 4.46}, "fit": "2 cells of Si₃Ge(112) on 3 of HfSiO₄(101), with [1-10] along [1-1-1], in 87.2 Å² and 284 atoms; the film is strained by +3.6% and −0.9% in the plane and −0.5% along its normal", "values": {"valence_offset_eV": 3.14, "conduction_offset_eV": -3.32, "work_of_separation_J_per_m2": 0.93, "shortest_distance_across_A": 1.73, "interface_dipole_eV": 1.17, "alignment": "straddling (type I), with the lower conduction edge in Si₃Ge and the higher valence edge in Si₃Ge"}, "standard_errors": {}, "definitions": {"valence_offset_eV": "The film's valence edge less the substrate's.", "conduction_offset_eV": "The film's conduction edge less the substrate's.", "work_of_separation_J_per_m2": "The energy to part the interface into two relaxed slabs, with the film still strained.", "shortest_distance_across_A": "The shortest distance between an atom of the substrate and one of the film.", "interface_dipole_eV": "How far joining raises the film's levels against the substrate's, from where a common vacuum level puts them."}, "search": ["the learned potential PET-MAD, with D3's dispersion, relaxed 32 placings, and has a work of separation of 0.97 J/m² for this one", "HfSiO₄ ends, before relaxing and in one cell of its face, in Hf, O₃ at 0.4 Å, SiO at 1.1 Å, SiO at 2.2 Å", "Si₃Ge ends, before relaxing and in one cell of its face, in Si₃Ge, Si₃Ge at 2.0 Å", "Si₃Ge's indices are on its ordered cell's axes, and its (112) is the (110) face of its parent diamond structure", "the far face of Si₃Ge, away from the interface, is capped with hydrogen, which the count of atoms includes"], "other_endings": [], "bonding": "shortest distance across 1.73 Å (Si–O, the film's atom first); contacts within 1.17 times their covalent radii and 0.7 Å of both atoms' shortest: Si–O 2.3 per nm² at 1.73–1.78 Å, Si–Hf 3.4 per nm² at 2.68–2.79 Å, Ge–Hf 1.1 per nm² at 3.06 Å", "structure": {"cell_A": [[5.512, 0.0, 0.0], [-0.675, 15.814, 0.0], [0.0, 0.0, 60.48]], "symbols": "Hf O O O O Si Si O O O O Hf Hf O O O O Si Si O O O O Hf Hf O O O O Si Si O O O O Hf Hf O O O O Si Si O O O O Hf Hf O O O O Si Si O O O O Hf Hf O O O O Si Si O O O O Hf Hf O O O O Si Si O O O O Hf Hf O O O O Si Si O O O O Hf Hf O O O O Si Si O O O O Hf Hf O O O O Si Si O O O O Hf Hf O O O O Si Si O O O O Hf Hf O O O O Si Si O O O O Hf Hf O O O O Si Si O O O O Hf Hf O O O O Si Si O O O O Hf Hf O O O O Si Si O O O O Hf Si Ge Si Si Si Ge Si Si Si Ge Si Si Si Ge Si Si Si Ge Si Si Si Ge Si Si Si Ge Si Si Si Ge Si Si Si Ge Si Si Si Ge Si Si Si Ge Si Si Si Ge Si Si H H H H Si Ge Si Si Si Ge Si Si Si Ge Si Si Si Ge Si Si Si Ge Si Si Si Ge Si Si Si Ge Si Si Si Ge Si Si Si Ge Si Si Si Ge Si Si Si Ge Si Si Si Ge Si Si H H H H", "substrate_atoms": 180, "positions_from_the_learned_potential_A": [[4.5, 3.33, 7.76], [3.13, 4.77, 7.59], [-0.03, 1.6, 7.59], [2.88, 2.13, 8.05], [0.55, 4.49, 8.41], [0.28, 0.2, 8.33], [2.95, 2.19, 9.63], [4.29, 3.17, 9.78], [0.4, 0.3, 10.01], [1.69, 2.77, 10.44], [3.14, 0.81, 10.44], [0.31, 4.31, 10.73], [1.39, 1.03, 11.8], [-0.04, 2.54, 12.15], [4.03, 4.49, 12.15], [1.27, 5.02, 12.42], [2.86, 2.11, 12.91], [4.16, 3.08, 12.93], [1.41, 5.12, 14.03], [1.1, 0.81, 14.05], [4.3, 3.18, 14.54], [4.0, 0.39, 14.82], [1.55, 3.71, 14.82], [2.55, 1.89, 15.13], [5.31, 3.93, 16.23], [2.24, 0.15, 16.54], [0.8, 2.1, 16.54], [3.55, 2.63, 16.83], [1.25, 5.0, 17.32], [0.94, 0.69, 17.34], [3.69, 2.73, 18.44], [5.0, 3.7, 18.46], [1.08, 0.8, 18.95], [2.39, 3.28, 19.24], [3.83, 1.33, 19.24], [0.94, 4.77, 19.54], [2.08, 1.54, 20.64], [0.63, 3.03, 20.95], [4.7, 4.99, 20.95], [0.33, 0.24, 21.24], [3.53, 2.61, 21.73], [4.84, 3.58, 21.75], [0.47, 0.35, 22.85], [1.77, 1.31, 22.87], [4.97, 3.67, 23.36], [4.68, 0.88, 23.63], [2.21, 4.21, 23.64], [3.23, 2.4, 23.95], [0.43, 4.42, 25.04], [2.99, 0.67, 25.36], [1.48, 2.61, 25.36], [4.21, 3.14, 25.69], [0.4, 0.18, 26.0], [1.68, 1.2, 26.13], [4.34, 3.27, 27.32], [0.14, 4.27, 27.28], [1.77, 1.23, 27.72], [3.06, 3.87, 28.07], [4.6, 1.86, 28.04], [0.08, 0.22, 28.11], [0.6, 8.6, 7.76], [4.74, 10.04, 7.59], [1.58, 6.87, 7.59], [4.49, 7.4, 8.05], [2.16, 9.76, 8.41], [1.89, 5.48, 8.33], [4.57, 7.46, 9.63], [0.39, 8.45, 9.78], [2.02, 5.57, 10.01], [3.3, 8.04, 10.44], [4.75, 6.08, 10.44], [1.92, 9.58, 10.73], [3.0, 6.3, 11.8], [1.57, 7.81, 12.15], [0.13, 9.76, 12.15], [2.88, 10.29, 12.42], [4.47, 7.39, 12.91], [0.26, 8.35, 12.93], [3.02, 10.39, 14.03], [2.71, 6.08, 14.05], [0.4, 8.45, 14.54], [0.1, 5.66, 14.82], [3.16, 8.98, 14.82], [4.16, 7.16, 15.13], [1.41, 9.2, 16.23], [3.85, 5.42, 16.54], [2.41, 7.37, 16.54], [5.17, 7.9, 16.83], [2.86, 10.27, 17.32], [2.55, 5.96, 17.34], [-0.21, 8.0, 18.44], [1.1, 8.97, 18.46], [2.69, 6.07, 18.95], [4.0, 8.55, 19.24], [-0.07, 6.6, 19.24], [2.55, 10.04, 19.54], [3.69, 6.81, 20.64], [2.24, 8.31, 20.95], [0.8, 10.26, 20.95], [1.94, 5.51, 21.24], [5.15, 7.89, 21.73], [0.94, 8.85, 21.75], [2.08, 5.62, 22.85], [3.38, 6.58, 22.87], [1.06, 8.94, 23.38], [0.76, 6.16, 23.62], [3.83, 9.48, 23.63], [4.83, 7.65, 23.96], [2.07, 9.68, 25.04], [4.49, 5.91, 25.34], [3.1, 7.9, 25.34], [0.32, 8.29, 25.78], [1.87, 5.58, 26.04], [3.22, 6.51, 26.15], [0.43, 8.54, 27.39], [1.78, 9.48, 27.28], [3.26, 6.59, 27.74], [4.7, 9.19, 28.13], [0.67, 7.29, 28.51], [1.74, 5.28, 28.14], [2.21, 13.87, 7.76], [0.84, 15.31, 7.59], [3.19, 12.14, 7.59], [0.59, 12.67, 8.05], [3.77, 15.03, 8.41], [3.5, 10.75, 8.33], [0.67, 12.73, 9.63], [2.0, 13.72, 9.78], [3.63, 10.84, 10.01], [4.91, 13.31, 10.44], [0.85, 11.35, 10.44], [3.53, 14.85, 10.73], [4.61, 11.57, 11.8], [3.19, 13.08, 12.15], [1.74, 15.03, 12.15], [4.49, 15.56, 12.42], [0.57, 12.66, 12.91], [1.87, 13.62, 12.93], [4.63, 15.66, 14.03], [4.32, 11.35, 14.05], [2.01, 13.72, 14.54], [1.71, 10.93, 14.82], [4.77, 14.25, 14.82], [0.26, 12.43, 15.13], [3.02, 14.47, 16.23], [-0.05, 10.69, 16.54], [4.02, 12.64, 16.54], [1.27, 13.17, 16.83], [4.47, 15.54, 17.32], [4.16, 11.24, 17.34], [1.41, 13.27, 18.44], [2.71, 14.24, 18.46], [4.3, 11.34, 18.95], [0.1, 13.82, 19.24], [1.55, 11.87, 19.24], [4.16, 15.31, 19.54], [-0.21, 12.08, 20.64], [3.85, 13.58, 20.95], [2.41, 15.53, 20.95], [3.55, 10.79, 21.24], [1.25, 13.16, 21.73], [2.55, 14.12, 21.75], [3.69, 10.89, 22.85], [5.0, 11.85, 22.87], [2.67, 14.21, 23.38], [2.39, 11.44, 23.64], [-0.08, 14.74, 23.62], [0.93, 12.92, 23.97], [3.69, 14.95, 25.03], [0.65, 11.2, 25.37], [4.7, 13.15, 25.37], [1.91, 13.74, 25.82], [3.56, 10.79, 26.03], [4.88, 11.76, 26.19], [2.21, 13.75, 27.43], [3.51, 14.73, 27.39], [4.97, 11.83, 27.78], [1.11, 14.41, 28.52], [2.39, 12.36, 28.16], [3.3, 10.58, 28.14], [4.07, 15.65, 51.65], [3.38, 1.81, 51.63], [2.86, 13.64, 51.62], [4.63, 3.84, 51.61], [1.43, 13.67, 49.75], [0.0, 15.65, 49.74], [0.51, 3.78, 49.72], [1.96, 1.86, 49.71], [4.62, 3.79, 47.82], [2.85, 13.67, 47.81], [3.35, 1.81, 47.8], [4.12, 15.7, 47.79], [1.96, 1.8, 45.89], [0.52, 3.79, 45.88], [-0.01, 15.65, 45.88], [1.45, 13.73, 45.87], [4.12, 15.65, 43.97], [3.36, 1.82, 43.95], [2.83, 13.68, 43.96], [4.63, 3.86, 43.95], [1.45, 13.68, 42.04], [0.02, 15.67, 42.02], [0.5, 3.81, 42.03], [1.95, 1.89, 42.02], [4.63, 3.81, 40.11], [2.86, 13.7, 40.1], [3.34, 1.84, 40.1], [4.12, 15.74, 40.09], [1.96, 1.84, 38.18], [0.52, 3.83, 38.17], [-0.01, 15.69, 38.17], [1.45, 13.77, 38.16], [4.12, 15.69, 36.25], [3.36, 1.86, 36.24], [2.83, 13.72, 36.24], [4.62, 3.9, 36.23], [1.45, 13.7, 34.26], [-0.02, 15.65, 34.34], [0.55, 3.86, 34.37], [1.9, 1.91, 34.34], [4.71, 3.85, 32.46], [2.7, 13.68, 32.15], [3.37, 1.92, 32.51], [3.92, 15.71, 32.54], [1.66, 1.95, 30.97], [0.27, 11.68, 30.53], [-0.19, 15.79, 30.76], [1.04, 13.92, 30.18], [-0.58, 15.71, 52.87], [2.49, 1.77, 52.89], [2.03, 13.55, 52.85], [-0.03, 3.9, 52.84], [4.41, 7.75, 51.65], [3.04, 9.72, 51.63], [3.2, 5.73, 51.62], [4.3, 11.75, 51.61], [1.77, 5.77, 49.75], [0.34, 7.74, 49.74], [0.18, 11.68, 49.72], [1.62, 9.77, 49.71], [4.29, 11.69, 47.82], [3.19, 5.77, 47.81], [3.01, 9.71, 47.8], [4.46, 7.8, 47.79], [1.62, 9.71, 45.89], [0.19, 11.7, 45.88], [0.33, 7.74, 45.88], [1.79, 5.83, 45.87], [4.46, 7.74, 43.97], [3.03, 9.73, 43.95], [3.17, 5.77, 43.96], [4.29, 11.77, 43.95], [1.79, 5.78, 42.04], [0.35, 7.76, 42.02], [0.16, 11.71, 42.03], [1.62, 9.8, 42.02], [4.29, 11.71, 40.11], [3.19, 5.79, 40.1], [3.0, 9.75, 40.1], [4.46, 7.83, 40.09], [1.62, 9.75, 38.18], [0.18, 11.73, 38.17], [0.33, 7.78, 38.17], [1.78, 5.86, 38.16], [4.46, 7.78, 36.25], [3.02, 9.76, 36.24], [3.17, 5.81, 36.24], [4.29, 11.8, 36.23], [1.82, 5.86, 34.34], [0.34, 7.8, 34.22], [0.14, 11.74, 34.3], [1.63, 9.82, 34.29], [4.24, 11.77, 32.37], [3.37, 5.84, 32.5], [3.04, 9.75, 32.41], [4.57, 7.88, 32.12], [1.83, 9.82, 30.42], [0.34, 3.83, 30.37], [0.74, 7.7, 30.23], [1.69, 5.71, 30.92], [-0.25, 7.8, 52.87], [2.15, 9.68, 52.89], [2.37, 5.64, 52.85], [-0.37, 11.81, 52.84]], "relaxed_positions_A": [[4.5, 3.33, 7.76], [3.13, 4.77, 7.59], [-0.03, 1.6, 7.59], [2.88, 2.13, 8.05], [0.55, 4.49, 8.41], [0.28, 0.2, 8.33], [2.95, 2.19, 9.63], [4.29, 3.17, 9.78], [0.4, 0.3, 10.01], [1.69, 2.77, 10.44], [3.14, 0.81, 10.44], [0.31, 4.31, 10.73], [1.39, 1.03, 11.8], [-0.04, 2.54, 12.15], [4.03, 4.49, 12.15], [1.27, 5.02, 12.42], [2.86, 2.11, 12.91], [4.16, 3.08, 12.93], [1.41, 5.12, 14.03], [1.1, 0.81, 14.05], [4.3, 3.18, 14.54], [4.0, 0.39, 14.82], [1.55, 3.71, 14.82], [2.55, 1.89, 15.13], [5.31, 3.93, 16.23], [2.24, 0.15, 16.54], [0.8, 2.1, 16.54], [3.55, 2.63, 16.83], [1.25, 5.0, 17.32], [0.94, 0.69, 17.34], [3.69, 2.73, 18.44], [5.0, 3.7, 18.46], [1.08, 0.8, 18.95], [2.39, 3.28, 19.24], [3.83, 1.33, 19.24], [0.94, 4.77, 19.54], [2.08, 1.54, 20.64], [0.63, 3.03, 20.95], [4.7, 4.99, 20.95], [0.33, 0.24, 21.24], [3.53, 2.61, 21.73], [4.84, 3.58, 21.75], [0.47, 0.35, 22.85], [1.77, 1.31, 22.87], [4.97, 3.67, 23.36], [4.67, 0.88, 23.63], [2.22, 4.21, 23.63], [3.24, 2.4, 23.96], [0.43, 4.42, 25.04], [2.99, 0.66, 25.35], [1.49, 2.61, 25.35], [4.23, 3.13, 25.69], [0.4, 0.18, 25.98], [1.68, 1.2, 26.13], [4.35, 3.27, 27.33], [0.15, 4.27, 27.28], [1.77, 1.23, 27.72], [3.05, 3.87, 28.04], [4.59, 1.85, 28.04], [0.07, 0.22, 28.11], [0.6, 8.6, 7.76], [4.74, 10.04, 7.59], [1.58, 6.87, 7.59], [4.49, 7.4, 8.05], [2.16, 9.76, 8.41], [1.89, 5.48, 8.33], [4.57, 7.46, 9.63], [0.39, 8.45, 9.78], [2.02, 5.57, 10.01], [3.3, 8.04, 10.44], [4.75, 6.08, 10.44], [1.92, 9.58, 10.73], [3.0, 6.3, 11.8], [1.57, 7.81, 12.15], [0.13, 9.76, 12.15], [2.88, 10.29, 12.42], [4.47, 7.39, 12.91], [0.26, 8.35, 12.93], [3.02, 10.39, 14.03], [2.71, 6.08, 14.05], [0.4, 8.45, 14.54], [0.1, 5.66, 14.82], [3.16, 8.98, 14.82], [4.16, 7.16, 15.13], [1.41, 9.2, 16.23], [3.85, 5.42, 16.54], [2.41, 7.37, 16.54], [5.17, 7.9, 16.83], [2.86, 10.27, 17.32], [2.55, 5.96, 17.34], [-0.21, 8.0, 18.44], [1.1, 8.97, 18.46], [2.69, 6.07, 18.95], [4.0, 8.55, 19.24], [-0.07, 6.6, 19.24], [2.55, 10.04, 19.54], [3.69, 6.81, 20.64], [2.24, 8.31, 20.95], [0.8, 10.26, 20.95], [1.94, 5.51, 21.24], [5.15, 7.89, 21.73], [0.94, 8.85, 21.75], [2.08, 5.62, 22.85], [3.38, 6.58, 22.87], [1.06, 8.95, 23.38], [0.76, 6.16, 23.61], [3.83, 9.48, 23.63], [4.83, 7.65, 23.97], [2.07, 9.68, 25.04], [4.49, 5.91, 25.33], [3.1, 7.9, 25.33], [0.31, 8.28, 25.79], [1.86, 5.6, 26.01], [3.21, 6.51, 26.14], [0.44, 8.55, 27.4], [1.79, 9.47, 27.27], [3.27, 6.6, 27.73], [4.72, 9.22, 28.15], [0.67, 7.29, 28.51], [1.76, 5.29, 28.15], [2.21, 13.87, 7.76], [0.84, 15.31, 7.59], [3.19, 12.14, 7.59], [0.59, 12.67, 8.05], [3.77, 15.03, 8.41], [3.5, 10.75, 8.33], [0.67, 12.73, 9.63], [2.0, 13.72, 9.78], [3.63, 10.84, 10.01], [4.91, 13.31, 10.44], [0.85, 11.35, 10.44], [3.53, 14.85, 10.73], [4.61, 11.57, 11.8], [3.19, 13.08, 12.15], [1.74, 15.03, 12.15], [4.49, 15.56, 12.42], [0.57, 12.66, 12.91], [1.87, 13.62, 12.93], [4.63, 15.66, 14.03], [4.32, 11.35, 14.05], [2.01, 13.72, 14.54], [1.71, 10.93, 14.82], [4.77, 14.25, 14.82], [0.26, 12.43, 15.13], [3.02, 14.47, 16.23], [-0.05, 10.69, 16.54], [4.02, 12.64, 16.54], [1.27, 13.17, 16.83], [4.47, 15.54, 17.32], [4.16, 11.24, 17.34], [1.41, 13.27, 18.44], [2.71, 14.24, 18.46], [4.3, 11.34, 18.95], [0.1, 13.82, 19.24], [1.55, 11.87, 19.24], [4.16, 15.31, 19.54], [-0.21, 12.08, 20.64], [3.85, 13.58, 20.95], [2.41, 15.53, 20.95], [3.55, 10.79, 21.24], [1.25, 13.16, 21.73], [2.55, 14.12, 21.75], [3.69, 10.89, 22.85], [5.0, 11.85, 22.87], [2.67, 14.21, 23.38], [2.38, 11.44, 23.63], [-0.08, 14.73, 23.61], [0.93, 12.92, 23.98], [3.7, 14.95, 25.03], [0.64, 11.2, 25.37], [4.7, 13.14, 25.35], [1.89, 13.72, 25.83], [3.55, 10.79, 26.02], [4.87, 11.76, 26.18], [2.21, 13.75, 27.44], [3.51, 14.73, 27.37], [4.95, 11.85, 27.77], [1.11, 14.42, 28.54], [2.39, 12.36, 28.19], [3.29, 10.58, 28.13], [4.06, 15.63, 51.67], [3.36, 1.79, 51.65], [2.85, 13.61, 51.64], [4.62, 3.81, 51.63], [1.42, 13.65, 49.77], [-0.01, 15.63, 49.77], [0.5, 3.75, 49.74], [1.95, 1.84, 49.74], [4.61, 3.76, 47.84], [2.84, 13.65, 47.84], [3.33, 1.78, 47.83], [4.11, 15.68, 47.82], [1.95, 1.78, 45.92], [0.51, 3.76, 45.9], [-0.02, 15.62, 45.91], [1.44, 13.71, 45.9], [4.11, 15.62, 43.99], [3.35, 1.8, 43.98], [2.82, 13.66, 43.98], [4.61, 3.83, 43.97], [1.44, 13.66, 42.06], [0.0, 15.64, 42.05], [0.48, 3.78, 42.05], [1.94, 1.87, 42.04], [4.62, 3.78, 40.13], [2.84, 13.67, 40.12], [3.32, 1.81, 40.12], [4.11, 15.71, 40.11], [1.94, 1.82, 38.2], [0.51, 3.8, 38.19], [-0.02, 15.66, 38.19], [1.43, 13.75, 38.18], [4.11, 15.66, 36.28], [3.35, 1.83, 36.26], [2.82, 13.69, 36.27], [4.61, 3.87, 36.25], [1.42, 13.67, 34.29], [-0.04, 15.62, 34.36], [0.53, 3.85, 34.38], [1.87, 1.88, 34.35], [4.69, 3.82, 32.5], [2.68, 13.62, 32.18], [3.36, 1.88, 32.51], [3.9, 15.67, 32.56], [1.6, 1.96, 31.03], [0.38, 11.66, 30.64], [-0.23, 15.79, 30.76], [1.02, 13.91, 30.19], [-0.6, 15.68, 52.9], [2.47, 1.75, 52.91], [2.02, 13.52, 52.88], [-0.04, 3.88, 52.86], [4.4, 7.72, 51.67], [3.03, 9.69, 51.65], [3.19, 5.71, 51.64], [4.28, 11.72, 51.63], [1.76, 5.74, 49.77], [0.33, 7.72, 49.77], [0.16, 11.66, 49.74], [1.61, 9.74, 49.74], [4.27, 11.67, 47.84], [3.17, 5.74, 47.84], [3.0, 9.69, 47.83], [4.45, 7.77, 47.82], [1.61, 9.68, 45.92], [0.17, 11.67, 45.9], [0.32, 7.72, 45.91], [1.77, 5.8, 45.9], [4.45, 7.72, 43.99], [3.01, 9.7, 43.98], [3.16, 5.75, 43.98], [4.28, 11.74, 43.97], [1.78, 5.75, 42.06], [0.34, 7.73, 42.05], [0.15, 11.69, 42.05], [1.6, 9.77, 42.04], [4.28, 11.69, 40.13], [3.18, 5.77, 40.12], [2.99, 9.72, 40.12], [4.44, 7.81, 40.11], [1.61, 9.72, 38.2], [0.17, 11.71, 38.19], [0.32, 7.75, 38.19], [1.77, 5.84, 38.18], [4.45, 7.75, 36.28], [3.01, 9.74, 36.26], [3.16, 5.79, 36.27], [4.27, 11.78, 36.25], [1.82, 5.84, 34.36], [0.33, 7.77, 34.24], [0.14, 11.71, 34.33], [1.63, 9.78, 34.31], [4.26, 11.74, 32.39], [3.34, 5.82, 32.52], [3.05, 9.71, 32.42], [4.57, 7.83, 32.12], [1.87, 9.77, 30.4], [0.3, 3.82, 30.41], [0.72, 7.67, 30.25], [1.78, 5.69, 30.83], [-0.26, 7.78, 52.9], [2.14, 9.66, 52.91], [2.35, 5.61, 52.88], [-0.38, 11.78, 52.86]], "largest_force_eV_per_A": 0.067}, "notes_on_the_results": {"warnings": ["Alone, the slab of Si₃Ge has states deep in its gap, as a face that isn't fully reconstructed does. Its bare levels, the dipole and the work may therefore be far from a real surface's, and so may the line-up where the crystals hardly bond."]}, "run_times": ["structure search with the learned potential PET-MAD and D3 (284 atoms): 1,016 s on 16 vCPUs (AMD EPYC).", "r²SCAN+rVV10 potentials and edges of a bulk crystal in our DFT code, 2 runs (4 to 12 atoms): 4 to 7 s each on 16 vCPUs (AMD EPYC).", "HSE06 band edges of a bulk crystal in our DFT code, 2 runs (4 to 12 atoms): 7 to 29 s each on 16 vCPUs (AMD EPYC, Intel Xeon).", "r²SCAN+rVV10 relaxation of a slab in our DFT code, 3 runs (104 to 284 atoms): 317 to 2,238 s each on 16 vCPUs (AMD EPYC).", "r²SCAN+rVV10 single point of a slab in our DFT code, 3 runs (104 to 284 atoms): 47 to 510 s each on 16 vCPUs (AMD EPYC)."]}